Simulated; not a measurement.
{"property": "nucleation of a metal on a surface: a small cluster, flat against heaped", "metal": "Re", "atoms": 3, "substrate": "θ-TaN(0001), with a full layer of NH in the places of the next N", "series": ["Re clusters on θ-TaN(0001), with a full layer of NH in the places of the next N, by the number of atoms", "Clusters of 3 atoms on θ-TaN(0001), with a full layer of NH in the places of the next N, by the metal", "Clusters of 3 Re atoms, by the substrate"], "slab": "The slab was cut from the bulk crystal, with 7 atomic layers, and Ta outermost on both sides before its top was covered. The lowest 3 are held at the bulk's places. Its cell has 108 atoms. θ-TaN has the structure of WC, and isn't the usual hexagonal phase, ε. Barrier films are mostly cubic or amorphous. The full, ordered layer is an idealised ending.", "method": "Plane-wave PAW DFT, with a dipole correction, a 3×3 k-mesh and 0.15 eV of Gaussian smearing, from which the energies are extrapolated to none. PBEsol (cutoff 510 eV) chose the structures. r²SCAN+rVV10 (510 eV) and RPBE (510 eV) relaxed those again wherever they give a value, with no wider search. All are on r²SCAN+rVV10's lattice. In the DFT code each final energy had a search for lower electronic states with collinear spins, which doesn't try every magnetic order. There is no spin–orbit, zero-point or thermal term, and no vibrations were calculated. The free atom is in each method's lowest state, which needn't be the real atom's.", "search": "The learned potentials PET-MAD-S v1.6.0 and PET-OMat-S v1.0.0 (with D3) and a third one relaxed 434 random, grown and altered starts, some of them as deep as the lone adatom, and any that split or came within 4.3 Å of its periodic image was dropped. PBEsol at 450 eV on a 2×2 k-mesh shifted off Γ began to relax 22 of their low structures, and went on with 10, of which 5 had the full settings. A potential also chose some of the relaxations' steps, but every structure here ends on DFT's own forces (at most 0.06 eV/Å, or 0.08 in the other relaxed methods).", "definitions": "A cluster is heaped if an atom sits on top of others, or stands over 1.2 Å above one and clearly further from the slab, so an upright one counts. Any other is called flat, and can be tilted, puckered or even three-dimensional. Either may be a saddle. One under which a bond of the slab has parted counts apart, as reacted. Reactions, alloying and defects weren't searched for. But for their difference, the energies are of the lower of flat and heaped, and a positive binding is a gain.", "known_errors": "This method missed our own marks against measurements. In r²SCAN+rVV10, dimers' binding on metals had a median error of 47% (0.09 eV; always guessing the measured median gives 34%), too strong in 6 of 14, with the right sign in 10 of 11 changes over 0.1 eV. Lone atoms' binding, nearly all on metals, had a median error of 26% (0.53 eV; always guessing the measured median gives 15%), too strong in 21 of 26, with the right sign in 48 of 62 changes over 0.1 eV. Whether the flat cluster of six is the lower gave the observed wetting in 50 of 59 pairs, and wrongly said 'wets' in 9 and 'does not wet' in 0, while guessing that metals alone are wetted gets 50. No nitride, silica or passivated face was among these. A search of twice the effort from another seed, on 25 random pairs of this sort, ended over 0.1 eV lower for 8 of 129 structures and as much higher for 1 (by at most 1.2 eV, or 11% of that one's binding against free atoms). It found 6 forms that the first hadn't, and missed 3. With a denser mesh (and a metal one layer thicker) or a wider sheet, the binding per atom of 12 clusters of four against free atoms moved by at most 0.09 eV (2%). Heaped less flat moved by at most 0.11 eV (10% of its mean size), but for one case whose new search missed the lowest heap, by 2.0 eV.", "doubts": ["Some of these results are doubtful; see the notes after them."], "energies_eV": {"binding per atom, against lone adatoms": {"PBEsol": 1.39, "r²SCAN+rVV10": 1.32, "RPBE": 1.51}, "binding of the last atom, against a lone adatom": {"PBEsol": 2.98, "r²SCAN+rVV10": 2.71, "RPBE": 2.54}, "energy per atom over the bulk metal": {"PBEsol": 3.32, "r²SCAN+rVV10": 3.38, "RPBE": 3.26}, "binding per atom, against free atoms": {"PBEsol": 5.46, "r²SCAN+rVV10": 4.58, "RPBE": 3.79}}, "agreement_on_the_sign": {"binding per atom, against lone adatoms": "all 3 methods agree"}, "reacted_over_the_lowest_intact_in_PBEsol_eV": -1.85, "structures_in_PBEsol": {"surface_cell_ang": [[10.15, 0.0], [-5.07, 8.79]], "flat": {"shape": "planar", "raised_atoms": 0, "distances_between_neighbours_ang": [2.22, 2.34], "each_atom's_nearest_in_the_slab_ang": ["N 1.99", "N 1.99, N 2.09", "N 2.00, N 2.17"], "heights_over_the_clean_slab's_highest_atom_but_H_ang": [2.11, 1.49, 1.68], "largest_move_of_a_slab_atom_but_H_ang": 0.27, "bader_charge_e": 1.27, "atoms'_Hirshfeld_moments_muB": [1.3, 0.0, -1.6], "moment_of_the_cell_muB": -0.4, "work_function_eV": 3.95, "binding_within_the_cluster_lifted_off_and_frozen_eV": 7.33, "binding_of_that_frozen_cluster_to_the_slab_eV": 4.1, "distance_to_its_periodic_image_ang": 6.0, "atoms_from_its_middle_ang": ["Re 2.12 0.19 0.35", "Re -0.01 0.41 -0.27", "Re -2.11 -0.60 -0.08"], "nearest_slab_atoms_ang": ["N 2.66 0.66 -1.50", "N 0.23 -0.89 -1.76", "N -2.44 0.59 -1.65", "N 0.12 2.03 -1.59", "N -2.31 -2.19 -1.54", "H 3.60 1.07 -1.16", "H 0.09 -1.78 -1.19", "H -2.82 1.44 -1.12", "H -0.18 2.84 -1.00", "H -2.66 -2.98 -0.95", "H 2.66 -2.26 -0.73", "Ta -0.72 0.60 -3.01", "H -4.97 -0.86 -0.71", "Ta -3.26 -0.85 -2.96", "N -4.96 -0.86 -1.73", "N 2.69 -2.34 -1.75"]}, "heaped": {"shape": "planar", "raised_atoms": 1, "distances_between_neighbours_ang": [2.28, 2.28, 2.56], "each_atom's_nearest_in_the_slab_ang": ["N 1.97, N 2.04, N 2.08", "N 1.97, N 2.04, N 2.08", "N 3.07, H 3.18, H 3.34, H 3.34, N 3.47, N 3.47"], "heights_over_the_clean_slab's_highest_atom_but_H_ang": [1.07, 1.07, 2.93], "largest_move_of_a_slab_atom_but_H_ang": 0.74, "bader_charge_e": 1.23, "atoms'_Hirshfeld_moments_muB": [0.0, 0.0, 0.0], "moment_of_the_cell_muB": 0.0, "work_function_eV": 3.3, "binding_within_the_cluster_lifted_off_and_frozen_eV": 8.78, "binding_of_that_frozen_cluster_to_the_slab_eV": 7.62, "distance_to_its_periodic_image_ang": 8.0, "atoms_from_its_middle_ang": ["Re 1.17 -0.54 -0.62", "Re -1.05 0.74 -0.62", "Re -0.12 -0.20 1.24"], "nearest_slab_atoms_ang": ["N -2.13 -0.61 -1.56", "N 0.53 -2.15 -1.56", "N 0.79 1.38 -1.23", "N -2.02 2.35 -1.51", "N 3.05 -0.58 -1.51", "H -2.58 -1.17 -0.81", "H 0.27 -2.82 -0.81", "H 3.76 -0.65 -0.76", "H -2.44 2.93 -0.76", "H 1.19 2.06 -0.57", "Ta -0.39 -0.68 -2.91", "Ta 2.22 0.91 -2.88", "Ta -0.32 2.38 -2.88", "Ta -2.90 0.89 -2.89", "Ta 2.22 -2.06 -2.89"]}, "reacted": {"shape": "planar", "distances_between_neighbours_ang": [2.54, 2.54, 2.6], "each_atom's_nearest_in_the_slab_ang": ["N 1.96, N 2.12, N 2.17", "N 1.91, N 1.91, N 1.96", "N 1.96, N 2.12, N 2.17"], "heights_over_the_clean_slab's_highest_atom_but_H_ang": [0.8, 1.42, 0.8], "slab_bonds_parted": {"N–Ta": 6}, "largest_move_of_a_slab_atom_but_H_ang": 2.12, "bader_charge_e": 1.91, "atoms'_Hirshfeld_moments_muB": [0.0, 0.0, 0.0], "moment_of_the_cell_muB": 0.0, "work_function_eV": 2.67, "distance_to_its_periodic_image_ang": 8.0, "atoms_from_its_middle_ang": ["Re -0.70 1.30 -0.21", "Re 1.40 0.00 0.41", "Re -0.70 -1.30 -0.21"], "nearest_slab_atoms_ang": ["N 0.72 -1.65 1.09", "N 0.72 1.65 1.09", "N 2.95 0.00 -0.79", "N -2.34 0.00 -0.54", "N -2.03 2.89 -0.85", "N -2.03 -2.89 -0.85", "H 3.83 0.00 -0.21", "Ta -0.25 0.00 -2.35", "Ta -0.38 -3.00 -2.23", "Ta -0.38 2.99 -2.23", "H -2.39 3.37 -0.01", "H -2.39 -3.37 -0.01", "H 0.91 2.22 1.93", "H 0.91 -2.21 1.93", "H -3.11 0.00 0.15", "Ta -2.91 1.46 -2.18", "Ta -2.91 -1.46 -2.18", "Ta 2.17 1.47 -2.23", "Ta 2.17 -1.47 -2.23", "H 0.42 4.33 0.02", "H 0.42 -4.34 0.02", "H 2.98 2.88 0.03", "H 2.98 -2.88 0.03"]}}, "lone_adatom": {"binding_against_the_free_atom_eV": {"PBEsol": 4.07, "r²SCAN+rVV10": 3.25, "RPBE": 2.28}, "in_PBEsol": {"each_atom's_nearest_in_the_slab_ang": ["N 1.94, N 1.94, N 1.94"], "heights_over_the_clean_slab's_highest_atom_but_H_ang": [0.67], "largest_move_of_a_slab_atom_but_H_ang": 0.38, "bader_charge_e": 0.58, "atoms'_Hirshfeld_moments_muB": [0.0], "moment_of_the_cell_muB": 0.0, "work_function_eV": 2.55}}, "free_atom's_unpaired_electrons": {"PBEsol": 5.0, "r²SCAN+rVV10": 5.0, "RPBE": 5.0}, "bulk_metal_cohesive_energy_eV": {"PBEsol": 8.79, "r²SCAN+rVV10": 7.96, "RPBE": 7.05}, "clean_slab_in_PBEsol": {"work_function_eV": 2.85}, "other_runs": "Those of the lone adatom, the clean slab and the other references are in this pair's record of two atoms, and each smaller cluster's in its own.", "notes_on_the_results": {"doubts": ["With 3 Re, a flat structure that was about 1.2 eV lower on the rough settings didn't keep that form as it was relaxed further. So the flat one that is left lies high, and the energies that would rest on it are left out.", "With 1, 2 and 3 Re a reacted structure lies lower in PBEsol, so the intact ones that the energies use are only metastable.", "The program questioned the state or energy of the lone adatom in r²SCAN+rVV10 (unconfirmed_state), the heaped cluster in r²SCAN+rVV10 (unconfirmed_state) and the clean slab in r²SCAN+rVV10 (lower_energy_magnetic_state).", "The clean slab is magnetic in r²SCAN+rVV10, which may be an artefact, and the energies there include whatever of that magnetism the metal quenches."]}, "run_times": ["relaxations with a learned potential, and not DFT, 4 runs (111 atoms): 1 to 19 s each on one shared H100.", "search for a cluster's structures on the learned potential PET-MAD-S v1.6.0 (111 atoms): 582 s on 8 vCPUs (Intel Xeon).", "search for a cluster's structures on the learned potential PET-OMat-S v1.0.0 (111 atoms): 477 s on 8 vCPUs (Intel Xeon).", "PBEsol points of a first look at a cluster, in the DFT code, 3 runs (111 atoms): 14 to 16 s each on one H100.", "PBEsol points of a first look at a cluster (first steps chosen on PET-MAD-S v1.6.0, corrected to them), in the DFT code, 12 runs (111 atoms): 25 to 45 s each on one H100.", "PBEsol points of a first look at a cluster (first steps chosen on PET-OMat-S v1.0.0, corrected to them), in the DFT code, 7 runs (111 atoms): 21 to 35 s each on one H100.", "PBEsol points that relax a cluster, in the DFT code (111 atoms): 12 s on one H100.", "PBEsol points that relax a cluster (first steps chosen on PET-MAD-S v1.6.0, corrected to them), in the DFT code, 6 runs (111 atoms): 19 to 103 s each on one H100.", "PBEsol points that relax a cluster, with the search for lower states, in the DFT code, 2 runs (111 atoms): 47 to 107 s each on one H100.", "PBEsol points that relax a cluster, with the search for lower states (first steps chosen on PET-MAD-S v1.6.0, corrected to them), in the DFT code (111 atoms): 67 s on one H100.", "search for a cluster's structures at the lone adatom's depth, on the learned potential PET-MAD-S v1.6.0, 3 runs (111 atoms): 206 to 352 s each on 16 vCPUs (AMD EPYC, Intel Xeon).", "search for a cluster's structures at the lone adatom's depth, on the learned potential PET-OMat-S v1.0.0, 3 runs (111 atoms): 115 to 156 s each on 16 vCPUs (AMD EPYC, Intel Xeon).", "PBEsol points that relax a cluster, with the search for lower states (first steps chosen on PET-OMat-S v1.0.0, corrected to them), in the DFT code, 2 runs (111 atoms): 59 to 91 s each on one H100.", "PBEsol points that relax a cluster (first steps chosen on PET-OMat-S v1.0.0, corrected to them), in the DFT code (111 atoms): 23 s on one H100.", "r²SCAN+rVV10 points that relax a cluster, with the search for lower states, in the DFT code, 2 runs (111 atoms): 142 to 197 s each on one H100.", "RPBE points that relax a cluster, with the search for lower states, in the DFT code, 2 runs (111 atoms): 45 to 63 s each on one H100.", "PBEsol single points of a cluster lifted off its slab, with the search for lower states, in the DFT code, 2 runs (3 atoms): 10 s each on one H100."]}